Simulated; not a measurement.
{"formula": "Ca6VN5", "space_group": "P6_3/mcm", "property": "orbital make-up of the electronic states", "method": {"name": "r²SCAN, with Löwdin's projections of the states", "program": "our DFT code", "known_error": "In our tests on 61 crystals, our DFT code and VASP agreed within 0.05 eV on a centre and 1 point on a share nine times in ten, but another choice of orbitals often changes a share by 10 to 60% of itself, and typically moves a centre by 0.1 eV, or by 0.3 for an early metal's d and 0.7 for a metal's p."}, "notes": ["Our DFT code projects the states on free atoms' orbitals, made orthogonal by Löwdin's method, and our own script averages over energy, so counts and shares are approximate.", "A shell's centre is the mean energy of the middle 80% of its filled states, over all its element's atoms, and its marks are the means around their 10% and 90% points. Its count includes its share of the bonds, so a formally empty shell has one too.", "What a shell has below the lowest energy that is counted, as in the 2s bands of N, O and F, is left out, so its count can be short.", "Energies are from the valence-band top, and states are counted down to −12 eV. A shell may have gaps between its marks, so its centre is a mean and needn't be a level. Weight in a distant band can pull a mark far out, and the centre too.", "The shares of the highest filled and the lowest empty state are means over any states that are degenerate with them. Those within 0.3 eV can differ, since a flatter band nearby can outweigh that state.", "The rest of the states lies in shells that aren't named, such as most elements' outer s, or in no orbital, as between the atoms. Most metals' empty p shells aren't projected on, so their neighbours' counts and shares take in part of that weight.", "The empty d shell of Ca is projected on for the shares, and not for the counts.", "The d shell of Ca is wide enough to take in part of the neighbours' states, so its weight in the filled states can be too high.", "The remaining notes are on the crystal's structure and ground state.", "The gap in r²SCAN is typically 20 to 30% too narrow, by our tests."], "values": {"filled_shells": {"V 3d": {"electrons_per_atom": 3.5, "centre_eV": -2.51, "lower_mark_eV": -3.9, "upper_mark_eV": -0.2}, "N 2p": {"electrons_per_atom": 4.7, "centre_eV": -2.19, "lower_mark_eV": -3.6, "upper_mark_eV": -1.2}}, "shares_within_0.3_eV_of_the_valence_band_top_percent": {"V 3d": 55, "Ca 3d": 19, "N 2p": 5, "the rest": 22}, "shares_within_0.3_eV_of_the_conduction_band_bottom_percent": {"Ca 3d": 50, "N 2p": 15, "V 3d": 10, "the rest": 25}, "shares_of_the_highest_filled_state_percent": {"V 3d": 61, "Ca 3d": 12, "N 2p": 2, "the rest": 25}, "shares_of_the_lowest_empty_state_percent": {"Ca 3d": 57, "N 2p": 14, "V 3d": 6, "the rest": 22}}, "structure": {"cell": {"a": 6.258, "c": 12.256}, "sites": [["Ca", "12k", 0.4017, 0, 0.1184], ["V", "2a", 0, 0, 0.25], ["N", "4d", "1/3", "2/3", 0], ["N", "6g", 0.713, 0, 0.25]], "relaxed_in": "r²SCAN", "starting_structure": "a guess, made by putting other elements into another crystal's structure, and relaxing or resizing it with learned potentials"}, "ground_state": {"method": "r²SCAN", "program": "our DFT code", "energy_above_hull_meV_per_atom": 39, "magnetic_order": "none"}, "run_times": {"this_property": ["Our DFT code, r²SCAN single point with density of states, 2 runs (24 atoms, 75 k-points, 500-point k-mesh for the density of states): 23 to 26 s each on 16 vCPUs (AMD EPYC).", "Of these, the runs added for the analysis of the shells (methods run: r²SCAN) used 6.1 vCPU-minutes.", "Of these, the runs added for the analysis of the band edges (methods run: r²SCAN) used 6.9 vCPU-minutes.", "A calculation may also rest on runs that weren't added for it."]}}